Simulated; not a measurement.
{"formula": "YFeSi2", "space_group": "P2_1/m", "property": "orbital make-up of the electronic states", "method": {"name": "r²SCAN, with Löwdin's projections of the states", "program": "our DFT code", "known_error": "In our tests on 61 crystals, our DFT code and VASP agreed within 0.05 eV on a centre and 1 point on a share nine times in ten, but another choice of orbitals often changes a share by 10 to 60% of itself, and typically moves a centre by 0.1 eV, or by 0.3 for an early metal's d and 0.7 for a metal's p."}, "notes": ["Our DFT code projects the states on free atoms' orbitals, made orthogonal by Löwdin's method, and our own script averages over energy, so counts and shares are approximate.", "A shell's centre is the mean energy of the middle 80% of its filled states, over all its element's atoms, and its marks are the means around their 10% and 90% points. Its count includes its share of the bonds, so a formally empty shell has one too.", "Energies are from the Fermi level, and states are counted down to −12 eV, or −17 for Y 4d and Si 3p. A shell may have gaps between its marks, so its centre is a mean and needn't be a level. Weight in a distant band can pull a mark far out, and the centre too.", "Densities of states are of both spins, and are converged to about 5%, except beside narrow peaks and in dips. Those at the Fermi level are averaged over about 0.1 eV, so beside a steep edge they take in its tail.", "The rest of the states lies in shells that aren't named, such as most elements' outer s, or in no orbital, as between the atoms. Most metals' empty p shells aren't projected on, so their neighbours' counts and shares take in part of that weight.", "The d shell of Y is wide enough to take in part of the neighbours' states, so its weight in the filled states and at the Fermi level can be too high.", "The remaining notes are on the crystal's structure and ground state.", "r²SCAN can give a metal moments that are too large, or that the real one lacks, and can choose the wrong order."], "caution": "The crystal's structure or ground state is in some doubt; see the notes after the results.", "structure": {"cell": {"a": 4.258, "b": 3.951, "c": 7.924, "beta": 103.4}, "sites": [["Y", "2e", 0.1045, 0.25, 0.207], ["Fe", "2e", 0.3849, 0.25, 0.6095], ["Si", "2e", 0.4562, 0.25, 0.9017], ["Si", "2e", 0.8291, 0.25, 0.506]], "relaxed_in": "r²SCAN", "starting_structure": "a guess, made by putting other elements into a known structure and scaling its cell"}, "values": {"filled_shells": {"Y 4d": {"electrons_per_atom": 2.3, "centre_eV": -2.83, "lower_mark_eV": -8.1, "upper_mark_eV": -0.5}, "Fe 3d": {"electrons_per_atom": 7.1, "centre_eV": -1.79, "lower_mark_eV": -3.9, "upper_mark_eV": -0.6}, "Si 3p": {"electrons_per_atom": 2.9, "centre_eV": -3.68, "lower_mark_eV": -7.4, "upper_mark_eV": -1.4}}, "states_at_the_fermi_level_per_eV_per_atom": 0.37, "mean_states_per_eV_per_atom_in_ranges_from_the_fermi_level": {"−1.5 to 0 eV": 0.81, "−0.3 to 0 eV": 0.38, "0 to 0.3 eV": 0.34, "0 to 1.5 eV": 0.47}, "shares_at_the_fermi_level_percent": {"Fe 3d": 47, "Y 4d": 26, "Si 3p": 18, "the rest": 9}, "states_at_the_fermi_level_per_eV_per_atom_of_its_element": {"Y 4d": 0.38, "Fe 3d": 0.7, "Si 3p": 0.13}}, "ground_state": {"method": "r²SCAN", "program": "our DFT code", "energy_above_hull_meV_per_atom": 0, "magnetic_order": "antiferromagnetic"}, "notes_on_the_results": {"notes": ["Within 1.5 eV of the Fermi level the density of states, per eV and atom and averaged over about 0.1 eV, is highest (1.10) at −0.95 eV. Within 1.5 eV of the Fermi level it is lowest (0.31) at +0.25 eV.", "The remaining notes are on the crystal's structure and ground state.", "The crystal's relaxation began in space group Cmcm with 8 atoms in the primitive cell, and didn't keep that symmetry.", "Learned potentials relaxed some other structures of this formula and put them higher, and DFT didn't calculate them, so one may still be lower.", "Against the structure on which the magnetic orders were first compared, the lowest one's relaxation strains the crystal by up to 1.9% and shifts atoms by up to 0.34 Å."]}, "run_times": {"this_property": ["Our DFT code, r²SCAN single point with density of states (16 atoms, 225 k-points, 1,224-point k-mesh for the density of states, spin-polarised): 47 s on 16 vCPUs (AMD EPYC)."]}}